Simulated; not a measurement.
{"material": "R-3m Th₃N₄(01-15) on Pm-3m LaAlO₃(110)", "family": "junctions of semiconductors and insulators", "design": {"substrate": "LaAlO3 Pm-3m", "film": "Th3N4", "fit": 1}, "method": "One abrupt interface between two stoichiometric slabs in vacuum, at 0 K, with the film strained to the substrate. Indices are on the axes of each space group's standard setting. Each crystal was relaxed beforehand in r²SCAN+rVV10 in VASP. The learned potential PET-MAD ranked its faces and endings, and with D3 chose the arrangement, and but for magnetic metals and some other magnets set the film's thinning and inner displacements and each slab's far face, which DFT holds as they are. r²SCAN+rVV10 in our DFT code (PAW, 480 eV, dipole correction) relaxed up to 6 Å on each side of the interface, and the same atoms of each slab alone, for up to three pairs of endings. The values are those of the pair with the highest work of separation less the cost of its two cuts, which is the potential's less what the bare slabs gain in DFT. Band edges are those of the unstrained bulk crystals in HSE06, plus any spin–orbit shift from r²SCAN in VASP, lined up by the atoms' potentials in each slab's middle, and followed to the interface along any field there.", "check_against_measurements": {"summary": "The valence offsets were compared with published measurements on 103 pairs, whatever face was measured, and the conduction offsets on 40, many of them derived from measured gaps. They were 0.91 and 0.93 eV off (root mean square). Half of the valence offsets were within 0.38 eV, but 19 missed by over 1 eV, and the worst by 3.9 eV. Sorted afterwards, those with a face that is said to be made neutral by a partly filled plane, or with a warning of a field, did no better than predicting no change, and those with a gap of over 6 eV were about 1.2 eV off. The work and the dipole are unchecked. About a fifth of the library was added after this comparison: most of its magnets, ordered alloys and semimetals, every crystal of over 24 atoms, and those with Pr, Nd or a noble gas.", "properties": {"valence offset": {"bar": "missed, with a mean error in a change of 0.92 eV, against a bar of 0.35 and 1.76 for predicting no change", "least_change_taken_as_resolved": "0.95 eV"}, "conduction offset": {"bar": "missed, with a mean error in a change of 0.70 eV, against a bar of 0.35 and 1.42 for predicting no change", "least_change_taken_as_resolved": "0.95 eV"}}}, "known_limit": "Our DFT code often warns that a k-mesh, which is shifted off Γ, lacks the crystal's symmetry. For 107 bulk crystals with that warning, the HSE06 gaps were within 0.1 eV of VASP's. Its effect on the slabs is untested.", "warnings": ["Nothing tests how far the two crystals would react in time, or whether this interface could be grown. Other faces, endings or oxygen contents can give very different values."], "caution": "Some of these results are doubtful; see the notes after them.", "substrate": {"formula": "LaAlO3", "space_group": "Pm-3m", "lattice_lengths_A": [3.775, 3.775, 3.775], "face": "(110)", "cells_in_the_ending": 1, "outer_planes_before_relaxing": "O, LaAlO at 1.3 Å, O₂ at 2.7 Å (the cut goes through a plane of O₂, and leaves it partly filled, with O)", "on_the_relaxed_bare_face": "each element's outermost atom lies at a depth of 0.0 Å for O, 0.9 Å for La and 1.1 Å for Al", "hse06_gap_eV": 4.87, "r2scan_rvv10_gap_without_spin_orbit_coupling_eV": 4.0, "spin_orbit_coupling_included": true, "bare_ionisation_energy_eV": 7.39, "bare_electron_affinity_eV": 2.53}, "film": {"formula": "Th3N4", "space_group": "R-3m", "lattice_lengths_A": [3.872, 3.872, 27.299], "face": "(01-15)", "cells_in_the_ending": 1, "outer_planes_before_relaxing": "N, ThN at 0.6 Å, Th at 1.0 Å, ThN at 1.3 Å", "on_the_relaxed_bare_face": "each element's outermost atom lies at a depth of 0.0 Å for N and 0.6 Å for Th", "note": "The lattice lengths are the unstrained crystal's, and the bare levels the strained film's.", "hse06_gap_eV": 2.23, "r2scan_rvv10_gap_without_spin_orbit_coupling_eV": 1.74, "spin_orbit_coupling_included": true, "bare_ionisation_energy_eV": 3.86, "bare_electron_affinity_eV": 1.62}, "fit": "2 cells of Th₃N₄(01-15) on 4 of LaAlO₃(110), with [2-1-10] along [001], in 80.6 Å² and 238 atoms; the film is strained by +0.0% and −2.5% in the plane and +3.0% along its normal", "values": {"valence_offset_eV": 2.92, "conduction_offset_eV": 0.28, "work_of_separation_J_per_m2": 1.76, "shortest_distance_across_A": 1.99, "interface_dipole_eV": -0.62, "alignment": "staggered (type II), with the lower conduction edge in LaAlO₃ and the higher valence edge in Th₃N₄"}, "standard_errors": {}, "definitions": {"valence_offset_eV": "The film's valence edge less the substrate's.", "conduction_offset_eV": "The film's conduction edge less the substrate's.", "work_of_separation_J_per_m2": "The energy to part the interface into two relaxed slabs, with the film still strained.", "shortest_distance_across_A": "The shortest distance between an atom of the substrate and one of the film.", "interface_dipole_eV": "How far joining raises the film's levels against the substrate's, from where a common vacuum level puts them."}, "search": ["the learned potential PET-MAD, with D3's dispersion, relaxed 32 placings, and has a work of separation of 1.91 J/m² for this one", "LaAlO₃ ends, before relaxing and in one cell of its face, in O, LaAlO at 1.3 Å, O₂ at 2.7 Å (the cut goes through a plane of O₂, and leaves it partly filled, with O)", "Th₃N₄ ends, before relaxing and in one cell of its face, in N, ThN at 0.6 Å, Th at 1.0 Å, ThN at 1.3 Å"], "other_endings": [], "bonding": "shortest distance across 1.99 Å (N–Al, the film's atom first); contacts within 1.17 times their covalent radii and 0.7 Å of both atoms' shortest: N–Al 2.5 per nm² at 1.99 Å, Th–O 9.9 per nm² at 2.36–3.05 Å, Th–Al 2.5 per nm² at 3.67 Å, Th–La 2.5 per nm² at 3.92 Å", "structure": {"cell_A": [[3.775, 0.0, 0.0], [0.0, 21.354, 0.0], [0.0, 0.0, 51.84]], "symbols": "O La Al O O O La Al O O O La Al O O O La Al O O O La Al O O O La Al O O O La Al O O O La Al O O O La Al O O O La Al O O O La Al O O O La Al O O O La Al O O O La Al O O O La Al O O O La Al O O O La Al O O O La Al O O O La Al O O O La Al O O O La Al O O O La Al O O O La Al O O O La Al O O O La Al O O O La Al O O O La Al O O O La Al O O N N Th Th Th N N N N Th Th Th N N N N Th Th Th N N N N Th Th Th N N N N Th Th Th N N N N Th Th Th N N N N Th Th Th N N N N Th Th Th N N N N Th Th Th N N N N Th Th Th N N N N Th Th Th N N N N Th Th Th N N N N Th Th Th N N N N Th Th Th N N", "substrate_atoms": 140, "positions_from_the_learned_potential_A": [[1.89, 4.32, 6.67], [0.0, 5.28, 7.63], [1.89, 2.82, 7.74], [0.0, 2.53, 7.57], [1.89, 1.28, 8.88], [1.89, 3.9, 9.2], [3.77, 2.65, 10.38], [1.89, 5.34, 10.35], [0.0, 5.36, 10.35], [1.89, 4.06, 11.76], [1.89, 1.38, 11.65], [0.0, 0.0, 13.03], [1.89, 2.67, 13.03], [0.0, 2.67, 13.03], [1.89, 1.33, 14.36], [1.89, 4.0, 14.36], [0.0, 2.67, 15.7], [1.89, 0.0, 15.7], [0.0, 0.0, 15.7], [1.89, 4.0, 17.03], [1.89, 1.33, 17.03], [0.0, 0.0, 18.37], [1.89, 2.67, 18.37], [0.0, 2.67, 18.37], [1.88, 1.36, 19.75], [1.9, 4.03, 19.68], [3.77, 2.65, 21.02], [1.87, 21.35, 21.05], [3.76, 21.35, 21.08], [1.88, 3.94, 22.3], [1.87, 1.26, 22.47], [3.73, 0.08, 23.77], [1.87, 2.68, 23.75], [3.76, 2.68, 23.68], [1.99, 4.21, 24.9], [1.89, 9.66, 6.67], [0.0, 10.61, 7.63], [1.89, 8.16, 7.74], [0.0, 7.87, 7.57], [1.89, 6.62, 8.88], [1.89, 9.23, 9.2], [3.77, 7.99, 10.38], [1.89, 10.68, 10.35], [0.0, 10.7, 10.35], [1.89, 9.4, 11.76], [1.89, 6.72, 11.65], [0.0, 5.34, 13.03], [1.89, 8.01, 13.03], [0.0, 8.01, 13.03], [1.89, 6.67, 14.36], [1.89, 9.34, 14.36], [0.0, 8.01, 15.7], [1.89, 5.34, 15.7], [0.0, 5.34, 15.7], [1.89, 9.34, 17.03], [1.89, 6.67, 17.03], [0.0, 5.34, 18.37], [1.89, 8.01, 18.37], [0.0, 8.01, 18.37], [1.9, 6.71, 19.76], [1.9, 9.36, 19.7], [0.01, 8.01, 20.99], [1.9, 5.32, 21.03], [0.01, 5.36, 21.05], [1.91, 9.28, 22.31], [1.93, 6.6, 22.51], [0.07, 5.27, 23.61], [1.93, 8.09, 23.64], [0.05, 7.79, 23.83], [2.01, 9.35, 24.93], [1.89, 15.0, 6.67], [0.0, 15.95, 7.63], [1.89, 13.5, 7.74], [0.0, 13.21, 7.57], [1.89, 11.96, 8.88], [1.89, 14.57, 9.2], [3.77, 13.32, 10.38], [1.89, 16.02, 10.35], [0.0, 16.03, 10.35], [1.89, 14.74, 11.76], [1.89, 12.06, 11.65], [0.0, 10.68, 13.03], [1.89, 13.35, 13.03], [0.0, 13.35, 13.03], [1.89, 12.01, 14.36], [1.89, 14.68, 14.36], [0.0, 13.35, 15.7], [1.89, 10.68, 15.7], [0.0, 10.68, 15.7], [1.89, 14.68, 17.03], [1.89, 12.01, 17.03], [0.0, 10.68, 18.37], [1.89, 13.35, 18.37], [0.0, 13.35, 18.37], [1.9, 12.03, 19.75], [1.88, 14.71, 19.68], [3.77, 13.34, 21.03], [1.9, 10.68, 21.05], [0.01, 10.68, 21.08], [1.9, 14.62, 22.3], [1.91, 11.94, 22.47], [0.04, 10.75, 23.76], [1.91, 13.36, 23.76], [0.02, 13.36, 23.68], [1.79, 14.89, 24.9], [1.89, 20.34, 6.67], [0.0, 21.29, 7.63], [1.89, 18.84, 7.74], [0.0, 18.54, 7.57], [1.89, 17.29, 8.88], [1.89, 19.91, 9.2], [3.77, 18.66, 10.38], [1.89, 0.0, 10.35], [0.0, 0.02, 10.35], [1.89, 20.08, 11.76], [1.89, 17.4, 11.65], [0.0, 16.02, 13.03], [1.89, 18.68, 13.03], [0.0, 18.68, 13.03], [1.89, 17.35, 14.36], [1.89, 20.02, 14.36], [0.0, 18.68, 15.7], [1.89, 16.02, 15.7], [0.0, 16.02, 15.7], [1.89, 20.02, 17.03], [1.89, 17.35, 17.03], [0.0, 16.02, 18.37], [1.89, 18.68, 18.37], [0.0, 18.68, 18.37], [1.88, 17.38, 19.76], [1.88, 20.03, 19.7], [3.76, 18.69, 20.99], [1.87, 16.0, 21.03], [3.76, 16.03, 21.05], [1.87, 19.95, 22.3], [1.85, 17.28, 22.5], [3.71, 15.94, 23.61], [1.85, 18.77, 23.63], [3.73, 18.46, 23.84], [1.77, 20.03, 24.93], [2.83, 11.38, 45.17], [2.84, 7.8, 44.08], [0.94, 10.26, 44.55], [2.84, 17.07, 44.03], [2.83, 13.33, 44.02], [0.97, 15.3, 43.75], [0.95, 12.3, 43.29], [0.95, 9.68, 42.35], [2.85, 17.03, 41.78], [2.84, 8.5, 41.7], [0.95, 15.34, 41.34], [0.95, 11.68, 41.07], [2.84, 13.76, 41.02], [2.84, 10.59, 40.36], [2.84, 7.9, 39.45], [0.95, 15.32, 38.84], [0.95, 6.73, 38.71], [2.84, 13.68, 38.46], [2.84, 9.94, 38.19], [0.96, 12.03, 38.08], [0.95, 8.77, 37.46], [2.84, 16.82, 36.51], [2.84, 13.56, 35.9], [0.95, 15.65, 35.77], [0.95, 11.92, 35.52], [0.95, 8.18, 35.25], [2.84, 10.27, 35.14], [2.84, 7.01, 34.51], [0.95, 15.06, 33.56], [0.95, 11.81, 32.95], [2.84, 13.9, 32.83], [2.84, 10.17, 32.57], [0.95, 17.1, 32.31], [0.96, 8.52, 32.19], [2.84, 15.94, 31.57], [2.92, 13.28, 30.61], [2.55, 10.09, 30.11], [0.99, 12.21, 29.82], [0.69, 8.49, 29.77], [2.95, 15.38, 29.3], [2.57, 6.8, 29.33], [1.09, 14.17, 28.51], [0.25, 11.62, 27.62], [0.55, 8.55, 27.46], [2.13, 10.4, 26.97], [1.21, 17.54, 27.01], [0.21, 13.61, 26.37], [3.2, 16.18, 27.01], [2.0, 12.2, 25.37], [0.94, 0.7, 45.17], [0.95, 18.48, 44.08], [2.83, 20.94, 44.55], [0.95, 6.39, 44.03], [0.94, 2.65, 44.02], [2.85, 4.63, 43.75], [2.83, 1.62, 43.29], [2.84, 20.36, 42.35], [0.96, 6.36, 41.78], [0.95, 19.18, 41.7], [2.84, 4.66, 41.34], [2.84, 1.0, 41.07], [0.95, 3.09, 41.02], [0.95, 21.27, 40.36], [0.95, 18.57, 39.45], [2.84, 4.64, 38.84], [2.84, 17.41, 38.71], [0.95, 3.0, 38.46], [0.95, 20.61, 38.19], [2.84, 1.35, 38.08], [2.84, 19.44, 37.46], [0.95, 6.14, 36.51], [0.95, 2.89, 35.9], [2.84, 4.98, 35.77], [2.84, 1.25, 35.52], [2.84, 18.86, 35.25], [0.96, 20.95, 35.14], [0.95, 17.69, 34.51], [2.84, 4.39, 33.56], [2.84, 1.13, 32.95], [0.95, 3.22, 32.83], [0.95, 20.84, 32.57], [2.84, 6.43, 32.31], [2.84, 19.2, 32.19], [0.95, 5.26, 31.57], [0.88, 2.6, 30.61], [1.24, 20.77, 30.11], [2.8, 1.53, 29.82], [3.1, 19.16, 29.77], [0.84, 4.71, 29.31], [1.22, 17.48, 29.32], [2.71, 3.49, 28.51], [3.52, 0.94, 27.61], [3.24, 19.24, 27.46], [1.64, 21.08, 26.97], [2.58, 6.87, 27.02], [3.56, 2.93, 26.37], [0.59, 5.5, 27.01], [1.78, 1.52, 25.37]], "relaxed_positions_A": [[1.89, 4.32, 6.67], [0.0, 5.28, 7.63], [1.89, 2.82, 7.74], [0.0, 2.53, 7.57], [1.89, 1.28, 8.88], [1.89, 3.9, 9.2], [3.77, 2.65, 10.38], [1.89, 5.34, 10.35], [0.0, 5.36, 10.35], [1.89, 4.06, 11.76], [1.89, 1.38, 11.65], [0.0, 0.0, 13.03], [1.89, 2.67, 13.03], [0.0, 2.67, 13.03], [1.89, 1.33, 14.36], [1.89, 4.0, 14.36], [0.0, 2.67, 15.7], [1.89, 0.0, 15.7], [0.0, 0.0, 15.7], [1.89, 4.0, 17.03], [1.89, 1.33, 17.03], [0.0, 0.0, 18.37], [1.89, 2.67, 18.37], [0.0, 2.67, 18.37], [1.88, 1.37, 19.74], [1.9, 4.05, 19.65], [3.76, 2.65, 21.06], [1.87, 21.35, 21.06], [3.76, 21.36, 21.05], [1.87, 3.92, 22.27], [1.87, 1.26, 22.48], [3.71, 0.1, 23.84], [1.86, 2.69, 23.77], [3.76, 2.69, 23.66], [2.01, 4.26, 24.85], [1.89, 9.66, 6.67], [0.0, 10.61, 7.63], [1.89, 8.16, 7.74], [0.0, 7.87, 7.57], [1.89, 6.62, 8.88], [1.89, 9.23, 9.2], [3.77, 7.99, 10.38], [1.89, 10.68, 10.35], [0.0, 10.7, 10.35], [1.89, 9.4, 11.76], [1.89, 6.72, 11.65], [0.0, 5.34, 13.03], [1.89, 8.01, 13.03], [0.0, 8.01, 13.03], [1.89, 6.67, 14.36], [1.89, 9.34, 14.36], [0.0, 8.01, 15.7], [1.89, 5.34, 15.7], [0.0, 5.34, 15.7], [1.89, 9.34, 17.03], [1.89, 6.67, 17.03], [0.0, 5.34, 18.37], [1.89, 8.01, 18.37], [0.0, 8.01, 18.37], [1.89, 6.72, 19.76], [1.9, 9.38, 19.67], [0.02, 8.01, 21.02], [1.9, 5.32, 21.04], [0.01, 5.36, 21.04], [1.91, 9.25, 22.27], [1.94, 6.6, 22.51], [0.08, 5.27, 23.66], [1.93, 8.11, 23.63], [0.05, 7.79, 23.81], [2.01, 9.38, 24.91], [1.89, 15.0, 6.67], [0.0, 15.95, 7.63], [1.89, 13.5, 7.74], [0.0, 13.21, 7.57], [1.89, 11.96, 8.88], [1.89, 14.57, 9.2], [3.77, 13.32, 10.38], [1.89, 16.02, 10.35], [0.0, 16.03, 10.35], [1.89, 14.74, 11.76], [1.89, 12.06, 11.65], [0.0, 10.68, 13.03], [1.89, 13.35, 13.03], [0.0, 13.35, 13.03], [1.89, 12.01, 14.36], [1.89, 14.68, 14.36], [0.0, 13.35, 15.7], [1.89, 10.68, 15.7], [0.0, 10.68, 15.7], [1.89, 14.68, 17.03], [1.89, 12.01, 17.03], [0.0, 10.68, 18.37], [1.89, 13.35, 18.37], [0.0, 13.35, 18.37], [1.9, 12.04, 19.74], [1.88, 14.73, 19.65], [3.78, 13.33, 21.06], [1.9, 10.68, 21.06], [0.01, 10.68, 21.05], [1.91, 14.6, 22.27], [1.91, 11.93, 22.48], [0.07, 10.77, 23.84], [1.91, 13.37, 23.77], [0.02, 13.36, 23.66], [1.77, 14.94, 24.86], [1.89, 20.34, 6.67], [0.0, 21.29, 7.63], [1.89, 18.84, 7.74], [0.0, 18.54, 7.57], [1.89, 17.29, 8.88], [1.89, 19.91, 9.2], [3.77, 18.66, 10.38], [1.89, 0.0, 10.35], [0.0, 0.02, 10.35], [1.89, 20.08, 11.76], [1.89, 17.4, 11.65], [0.0, 16.02, 13.03], [1.89, 18.68, 13.03], [0.0, 18.68, 13.03], [1.89, 17.35, 14.36], [1.89, 20.02, 14.36], [0.0, 18.68, 15.7], [1.89, 16.02, 15.7], [0.0, 16.02, 15.7], [1.89, 20.02, 17.03], [1.89, 17.35, 17.03], [0.0, 16.02, 18.37], [1.89, 18.68, 18.37], [0.0, 18.68, 18.37], [1.88, 17.39, 19.76], [1.88, 20.06, 19.67], [3.76, 18.69, 21.02], [1.87, 16.0, 21.04], [3.76, 16.04, 21.04], [1.87, 19.93, 22.27], [1.84, 17.28, 22.51], [3.69, 15.95, 23.66], [1.84, 18.79, 23.63], [3.72, 18.47, 23.81], [1.77, 20.06, 24.91], [2.82, 11.45, 45.25], [2.83, 7.87, 44.16], [0.94, 10.33, 44.63], [2.83, 17.13, 44.1], [2.82, 13.4, 44.09], [0.96, 15.37, 43.83], [0.94, 12.37, 43.37], [0.94, 9.75, 42.42], [2.84, 17.1, 41.85], [2.83, 8.57, 41.78], [0.94, 15.4, 41.42], [0.94, 11.75, 41.15], [2.84, 13.83, 41.1], [2.83, 10.66, 40.44], [2.83, 7.96, 39.53], [0.95, 15.39, 38.92], [0.94, 6.8, 38.79], [2.83, 13.74, 38.54], [2.83, 10.0, 38.27], [0.95, 12.1, 38.16], [0.95, 8.84, 37.54], [2.83, 16.89, 36.58], [2.83, 13.63, 35.98], [0.94, 15.72, 35.85], [0.95, 11.99, 35.59], [0.95, 8.25, 35.33], [2.84, 10.34, 35.21], [2.83, 7.08, 34.59], [0.94, 15.13, 33.64], [0.95, 11.88, 33.03], [2.83, 13.97, 32.9], [2.83, 10.24, 32.65], [0.95, 17.17, 32.38], [0.95, 8.59, 32.27], [2.83, 16.0, 31.65], [2.89, 13.28, 30.69], [2.55, 10.08, 30.1], [0.97, 12.21, 29.89], [0.7, 8.47, 29.82], [2.94, 15.4, 29.38], [2.6, 6.77, 29.35], [1.08, 14.18, 28.55], [0.28, 11.62, 27.66], [0.5, 8.58, 27.48], [2.18, 10.38, 27.04], [1.21, 17.52, 27.01], [0.25, 13.63, 26.44], [3.21, 16.14, 26.97], [2.02, 12.21, 25.38], [0.94, 0.77, 45.25], [0.95, 18.54, 44.16], [2.83, 21.01, 44.63], [0.95, 6.46, 44.1], [0.94, 2.72, 44.09], [2.85, 4.69, 43.83], [2.83, 1.69, 43.37], [2.83, 20.43, 42.42], [0.95, 6.42, 41.85], [0.94, 19.24, 41.78], [2.83, 4.73, 41.42], [2.83, 1.07, 41.15], [0.95, 3.15, 41.1], [0.94, 21.34, 40.44], [0.94, 18.64, 39.53], [2.83, 4.71, 38.92], [2.83, 17.48, 38.79], [0.95, 3.07, 38.54], [0.95, 20.68, 38.27], [2.84, 1.42, 38.16], [2.83, 19.51, 37.54], [0.94, 6.21, 36.58], [0.95, 2.95, 35.98], [2.83, 5.04, 35.85], [2.83, 1.31, 35.59], [2.83, 18.93, 35.33], [0.95, 21.02, 35.21], [0.95, 17.76, 34.59], [2.83, 4.46, 33.64], [2.83, 1.2, 33.03], [0.94, 3.29, 32.9], [0.95, 20.91, 32.65], [2.83, 6.49, 32.38], [2.84, 19.26, 32.27], [0.95, 5.33, 31.65], [0.89, 2.6, 30.69], [1.23, 20.76, 30.1], [2.81, 1.54, 29.89], [3.08, 19.15, 29.82], [0.85, 4.72, 29.38], [1.18, 17.45, 29.35], [2.7, 3.51, 28.55], [3.5, 0.94, 27.66], [3.28, 19.26, 27.48], [1.59, 21.05, 27.04], [2.57, 6.84, 27.01], [3.53, 2.96, 26.44], [0.57, 5.47, 26.97], [1.76, 1.54, 25.38]], "largest_force_eV_per_A": 0.079}, "notes_on_the_results": {"warnings": ["LaAlO₃'s bare levels, and so the dipole, are those of its partly filled plane, and may be far from a real surface's. So may the line-up, where the crystals hardly bond."]}, "run_times": ["structure search with the learned potential PET-MAD and D3 (238 atoms): 779 s on 16 vCPUs (AMD EPYC).", "r²SCAN+rVV10 potentials and edges of a bulk crystal in our DFT code, 2 runs (5 to 7 atoms): 4 to 6 s each on 16 vCPUs (AMD EPYC).", "HSE06 band edges of a bulk crystal in our DFT code, 2 runs (5 to 7 atoms): 5 to 7 s each on 16 vCPUs (AMD EPYC).", "r²SCAN+rVV10 relaxation of a slab in our DFT code, 3 runs (98 to 238 atoms): 146 to 1,975 s each on 16 vCPUs (AMD EPYC).", "r²SCAN+rVV10 single point of a slab in our DFT code, 3 runs (98 to 238 atoms): 109 to 584 s each on 16 vCPUs (AMD EPYC)."]}